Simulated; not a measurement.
{"property": "nucleation of a metal on a surface: a small cluster, flat against heaped", "metal": "Au", "atoms": 3, "substrate": "bare β-Mo₂N(001)", "series": ["Au clusters on bare β-Mo₂N(001), by the number of atoms", "Clusters of 3 atoms on bare β-Mo₂N(001), by the metal", "Clusters of 3 Au atoms, by the substrate"], "slab": "The slab was cut from the bulk crystal, with 4 atomic layers. The lowest 2 are held at the bulk's places. Its cell has 96 atoms. In r²SCAN+rVV10 this slab is slightly lower with weak magnetic moments, which may be an artefact of the functional.", "method": "Plane-wave PAW DFT, with a dipole correction, a 3×3 k-mesh and 0.15 eV of Gaussian smearing, from which the energies are extrapolated to none. PBEsol (cutoff 510 eV) chose the structures. r²SCAN+rVV10 (510 eV) and RPBE (510 eV) relaxed those again wherever they give a value, with no wider search. All are on r²SCAN+rVV10's lattice. In the DFT code each final energy had a search for lower electronic states with collinear spins, which doesn't try every magnetic order. There is no spin–orbit, zero-point or thermal term, and no vibrations were calculated. The free atom is in each method's lowest state, which needn't be the real atom's.", "search": "The learned potentials PET-MAD-S v1.6.0 and PET-OMat-S v1.0.0 (with D3) and a third one relaxed 370 random, grown and altered starts, and any that split or came within 4.3 Å of its periodic image was dropped. PBEsol at 450 eV on a 2×2 k-mesh shifted off Γ began to relax 9 of their low structures, and went on with 4, of which 3 had the full settings. A potential also chose some of the relaxations' steps, but every structure here ends on DFT's own forces (at most 0.06 eV/Å, or 0.08 in the other relaxed methods).", "definitions": "A cluster is heaped if an atom sits on top of others, or stands over 1.2 Å above one and clearly further from the slab, so an upright one counts. Any other is called flat, and can be tilted, puckered or even three-dimensional. Either may be a saddle. One under which a bond of the slab has parted counts apart, as reacted. Reactions, alloying and defects weren't searched for. But for their difference, the energies are of the lower of flat and heaped, and a positive binding is a gain.", "known_errors": "This method missed our own marks against measurements. In r²SCAN+rVV10, dimers' binding on metals had a median error of 47% (0.09 eV; always guessing the measured median gives 34%), too strong in 6 of 14, with the right sign in 10 of 11 changes over 0.1 eV. Lone atoms' binding, nearly all on metals, had a median error of 26% (0.53 eV; always guessing the measured median gives 15%), too strong in 21 of 26, with the right sign in 48 of 62 changes over 0.1 eV. Whether the flat cluster of six is the lower gave the observed wetting in 50 of 59 pairs, and wrongly said 'wets' in 9 and 'does not wet' in 0, while guessing that metals alone are wetted gets 50. No nitride, silica or passivated face was among these. A search of twice the effort from another seed, on 25 random pairs of this sort, ended over 0.1 eV lower for 8 of 129 structures and as much higher for 1 (by at most 1.2 eV, or 11% of that one's binding against free atoms). It found 6 forms that the first hadn't, and missed 3. With a denser mesh (and a metal one layer thicker) or a wider sheet, the binding per atom of 12 clusters of four against free atoms moved by at most 0.09 eV (2%). Heaped less flat moved by at most 0.11 eV (10% of its mean size), but for one case whose new search missed the lowest heap, by 2.0 eV.", "doubts": ["Some of these results are doubtful; see the notes after them."], "note": "Its flat form's atoms differ in height by 1.0 Å, so that form isn't a level layer. Its heaped form is an upright chain, and not a compact mound.", "energies_eV": {"heaped less flat, for the whole cluster (positive if flat is lower)": {"PBEsol": 3.15, "r²SCAN+rVV10": 3.23, "RPBE": 1.95}, "binding per atom, against lone adatoms": {"PBEsol": -0.2, "r²SCAN+rVV10": -0.19, "RPBE": -0.23}, "binding of the last atom, against a lone adatom": {"PBEsol": 1.2, "r²SCAN+rVV10": 1.2, "RPBE": 0.51}, "energy per atom over the bulk metal": {"PBEsol": -0.04, "r²SCAN+rVV10": 0.02, "RPBE": -0.22}, "binding per atom, against free atoms": {"PBEsol": 3.77, "r²SCAN+rVV10": 3.8, "RPBE": 2.68}}, "agreement_on_the_sign": {"heaped less flat, for the whole cluster (positive if flat is lower)": "all 3 methods agree", "binding per atom, against lone adatoms": "all 3 methods agree"}, "structures_in_PBEsol": {"surface_cell_ang": [[12.01, 0.0], [0.0, 12.01]], "flat": {"shape": "planar", "raised_atoms": 0, "distances_between_neighbours_ang": [2.6, 2.6], "each_atom's_nearest_in_the_slab_ang": ["Mo 2.67, Mo 2.79, Mo 2.80, Mo 3.00", "Mo 2.77", "Mo 2.67, Mo 2.79, Mo 2.80, Mo 3.00"], "heights_over_the_clean_slab's_highest_atom_but_H_ang": [1.56, 2.53, 1.56], "largest_move_of_a_slab_atom_but_H_ang": 0.14, "bader_charge_e": -1.25, "atoms'_Hirshfeld_moments_muB": [0.0, 0.0, 0.0], "moment_of_the_cell_muB": 0.0, "work_function_eV": 4.33, "binding_within_the_cluster_lifted_off_and_frozen_eV": 4.11, "binding_of_that_frozen_cluster_to_the_slab_eV": 7.21, "distance_to_its_periodic_image_ang": 9.3, "atoms_from_its_middle_ang": ["Au -1.66 -1.74 -0.32", "Au -0.08 0.08 0.65", "Au 1.74 1.66 -0.32"], "nearest_slab_atoms_ang": ["Mo -2.97 -3.04 -2.26", "Mo 3.04 2.97 -2.26", "Mo 0.03 -0.03 -2.12", "Mo 3.04 0.00 -2.15", "Mo 0.00 -3.04 -2.15", "Mo 0.07 2.98 -2.15", "Mo -2.98 -0.07 -2.15", "N -1.47 -4.58 -1.95", "N 4.58 1.47 -1.95", "N -4.51 -1.54 -1.94", "N 1.54 4.51 -1.94", "N -1.51 1.51 -1.95"]}, "heaped": {"shape": "a line", "raised_atoms": 2, "distances_between_neighbours_ang": [2.5, 2.53], "each_atom's_nearest_in_the_slab_ang": ["Mo 2.76, Mo 2.78, Mo 2.78, Mo 2.84", "Mo 4.55", "N 6.65"], "heights_over_the_clean_slab's_highest_atom_but_H_ang": [1.51, 3.95, 6.35], "largest_move_of_a_slab_atom_but_H_ang": 0.06, "bader_charge_e": -0.81, "atoms'_Hirshfeld_moments_muB": [0.0, 0.0, 0.0], "moment_of_the_cell_muB": 0.0, "work_function_eV": 5.12, "binding_within_the_cluster_lifted_off_and_frozen_eV": 4.06, "binding_of_that_frozen_cluster_to_the_slab_eV": 4.11, "distance_to_its_periodic_image_ang": 11.6, "atoms_from_its_middle_ang": ["Au -0.64 -0.23 -2.43", "Au -0.01 -0.01 0.01", "Au 0.65 0.24 2.41"], "nearest_slab_atoms_ang": ["Mo 0.82 -1.75 -4.21", "Mo 0.81 1.24 -4.28", "Mo -2.18 1.25 -4.21", "Mo -2.17 -1.74 -4.29", "N 2.36 -0.25 -3.99", "N -0.68 2.78 -3.98"]}}, "lone_adatom": {"binding_against_the_free_atom_eV": {"PBEsol": 3.97, "r²SCAN+rVV10": 3.98, "RPBE": 2.91}, "in_PBEsol": {"each_atom's_nearest_in_the_slab_ang": ["Mo 2.79, Mo 2.79, Mo 2.83, Mo 2.83"], "heights_over_the_clean_slab's_highest_atom_but_H_ang": [1.56], "largest_move_of_a_slab_atom_but_H_ang": 0.05, "bader_charge_e": -0.57, "atoms'_Hirshfeld_moments_muB": [0.0], "moment_of_the_cell_muB": 0.0, "work_function_eV": 4.09}}, "free_atom's_unpaired_electrons": {"PBEsol": 1.0, "r²SCAN+rVV10": 1.0, "RPBE": 1.0}, "bulk_metal_cohesive_energy_eV": {"PBEsol": 3.73, "r²SCAN+rVV10": 3.82, "RPBE": 2.46}, "clean_slab_in_PBEsol": {"work_function_eV": 3.91}, "other_runs": "Those of the lone adatom, the clean slab and the other references are in this pair's record of two atoms, and each smaller cluster's in its own.", "notes_on_the_results": {"doubts": ["The program questioned the state or energy of the heaped cluster in RPBE (density_in_vacuum).", "The clean slab is magnetic in r²SCAN+rVV10, which may be an artefact, and the energies there include whatever of that magnetism the metal quenches."]}, "run_times": ["relaxations with a learned potential, and not DFT, 3 runs (99 atoms): 1 to 14 s each on one shared H100.", "search for a cluster's structures on the learned potential PET-MAD-S v1.6.0 (99 atoms): 827 s on 8 vCPUs (AMD EPYC).", "search for a cluster's structures on the learned potential PET-OMat-S v1.0.0 (99 atoms): 640 s on 8 vCPUs (AMD EPYC).", "PBEsol points of a first look at a cluster, in the DFT code, 2 runs (99 atoms): 119 to 148 s each on 8 vCPUs (AMD EPYC 9755, Intel Xeon).", "PBEsol points of a first look at a cluster (first steps chosen on PET-MAD-S v1.6.0, corrected to them), in the DFT code, 4 runs (99 atoms): 99 to 420 s each on 8 vCPUs (AMD EPYC, Intel Xeon).", "PBEsol points of a first look at a cluster (first steps chosen on PET-OMat-S v1.0.0, corrected to them), in the DFT code, 3 runs (99 atoms): 112 to 172 s each on 8 vCPUs (AMD EPYC 9755, Intel Xeon).", "PBEsol points that relax a cluster (first steps chosen on PET-OMat-S v1.0.0, corrected to them), in the DFT code (99 atoms): 143 s on 8 vCPUs (Intel Xeon).", "PBEsol points that relax a cluster (first steps chosen on PET-MAD-S v1.6.0, corrected to them), in the DFT code, 2 runs (99 atoms): 194 to 662 s each on 8 vCPUs (AMD EPYC, AMD EPYC 9755).", "PBEsol points that relax a cluster, with the search for lower states (first steps chosen on PET-OMat-S v1.0.0, corrected to them), in the DFT code, 2 runs (99 atoms): 301 to 919 s each on 32 vCPUs (AMD EPYC, Intel Xeon).", "PBEsol points that relax a cluster, with the search for lower states (first steps chosen on PET-MAD-S v1.6.0, corrected to them), in the DFT code (99 atoms): 383 s on 32 vCPUs (AMD EPYC).", "r²SCAN+rVV10 points that relax a cluster, with the search for lower states (first steps chosen on PET-OMat-S v1.0.0, corrected to them), in the DFT code (99 atoms): 1,586 s on 32 vCPUs (Intel Xeon).", "RPBE points that relax a cluster, with the search for lower states (first steps chosen on PET-OMat-S v1.0.0, corrected to them), in the DFT code (99 atoms): 556 s on 32 vCPUs (AMD EPYC).", "PBEsol single points of a cluster lifted off its slab, with the search for lower states, in the DFT code, 2 runs (3 atoms): 43 to 121 s each on 8 vCPUs (Intel Xeon).", "r²SCAN+rVV10 points that relax a cluster, with the search for lower states (first steps chosen on PET-MAD-S v1.6.0, corrected to them), in the DFT code (99 atoms): 658 s on 32 vCPUs (Intel Xeon).", "RPBE points that relax a cluster, with the search for lower states (first steps chosen on PET-MAD-S v1.6.0, corrected to them), in the DFT code (99 atoms): 501 s on 32 vCPUs (AMD EPYC)."]}